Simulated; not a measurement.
{"series": "Substitutes for Ir, and its vacancy, at the 1/2⟨110⟩ edge dislocation in Ir", "what_changes": "the defect", "about": "These values are gathered from the members' own records, and the series may have further members that aren't given here. A pair of members is compared in the methods that have both. The methods disagree on it if two put it in opposite orders, each by more than any stated margin, and it's otherwise too close to tell if one is within that margin. Signs are counted likewise. A percentage is null where the mean size is within the margin. Agreement between methods doesn't show that they're right.", "quantities": [{"quantity": "the binding energy at the best place found, in eV (positive for attraction)", "methods_and_checks": ["Plane-wave PAW DFT, on periodic arrays of dislocations 1 to 4 nm apart. PBEsol relaxed the structures, or RPBE those of Fe, Co and Ni, and the other methods are single points. This kind of calculation narrowly missed its check against measurements. r²SCAN gave 9 of 13 bindings within a factor of 1.5 (median error 18%), while H in Al, N in Fe, O in Ta and Ag in Al were 36 to 70% too weak. Differences between like cases had 13 of 16 signs right, but a median error of 53%, where 50% was allowed. That covers only the hosts Al, Fe, Ni, Cu, Ag, Ta and W."], "members": [{"member": "vacancy"}, {"member": "Mg"}, {"member": "Al"}, {"member": "Si"}, {"member": "P"}, {"member": "S"}, {"member": "Ar", "note": "Its record lists doubts."}, {"member": "Sc"}, {"member": "Ti"}, {"member": "V"}, {"member": "Cr"}, {"member": "Mn", "RPBE": 0.3}, {"member": "Fe"}, {"member": "Co", "RPBE": 0.4}, {"member": "Cu"}, {"member": "Zn", "r²SCAN": 0.6}, {"member": "Ga"}, {"member": "Ge"}, {"member": "Y"}, {"member": "Nb"}, {"member": "Mo"}, {"member": "Ru", "PBEsol": 0.08, "r²SCAN": 0.08, "RPBE": 0.07}, {"member": "Rh", "PBEsol": 0.11, "r²SCAN": 0.11, "RPBE": 0.09}, {"member": "Pd"}, {"member": "Ag", "r²SCAN": 1.0}, {"member": "In"}, {"member": "Sn"}, {"member": "Sb"}, {"member": "Hf"}, {"member": "Ta", "RPBE": 0.6}, {"member": "W"}, {"member": "Re"}, {"member": "Os", "PBEsol": 0.04, "r²SCAN": 0.05, "RPBE": 0.03}, {"member": "Pt"}, {"member": "Au"}, {"member": "Bi"}]}]}